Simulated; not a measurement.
{"film": "amorphous Ga₂O₃", "defect": "one added F", "series": "Added F atoms in amorphous Ga₂O₃, from site to site", "method": "Plane-wave PAW DFT in our DFT code, at the one k-point (¼, ¼, ¼) and at the film's own fixed lattice. r²SCAN found the structures, with the middle of a smooth cutoff at 330 eV in the searches and then at 540 eV. HSE06, DD-PBE0 and HISS are single points at those structures, at 510 eV. DD-PBE0 has 1/ε∞ = 0.307 of exact exchange, by the film's calculated ε∞, and HISS is a double range-separated hybrid. An even number of electrons was relaxed without spin, and then tested for a lower magnetic state in r²SCAN, but not in the hybrids. \"HSE06, relaxed\" is no single point, but has each structure converged again in HSE06. At each charge DFT relaxed starting structures about the site. Where a first round of those gave a form of the wanted sort, with an even number of electrons, a learned potential proposed more. The lowest form of that sort was taken, which needn't be the lowest in the cell. Where hops were searched, it then settled, step by step, into any lower minimum that it reaches with its charge kept, either over less than 0.2 eV or, if that minimum is no hop away, by a way no higher than its lowest hop. The film wasn't annealed about it. Only the ion F⁻ was searched, between the film's atoms or in the place of an O that it pushes out. The first starts lay within about 3.5 Å of the chosen O, and were followed wherever they relaxed to. A hop moves the defect by over 1.5 Å, or changes which anions are bonded to each other. It keeps its charge all the way, and in r²SCAN has a barrier back of at least 0.15 eV. Ways on which the charge leaves for a band weren't aimed at, and don't count. A move of under 2.5 Å counts only if the ion both loses a metal and gains one. Changing places with an O was hardly searched. A hop may only cross the void that it's in, and leaving that can take several times as much, so the lowest doesn't show how mobile it is. A hop's barrier is r²SCAN's highest saddle over the start, with no zero-point energy or correction for images. Where it has several, those within 0.1 eV of that one were tested too, and some lower ones, as where its prefactor is large. Its rate adds the waiting time over any of them that lengthens the wait by a quarter or more in some method. An untested one may still be the slowest. A rate is along that one way, and counts no time in any minimum but the start. A hop's end may fall further. A single hop may be undone, so these aren't the activation energies of diffusion. Climbing-image nudged elastic bands (NEBs) ran towards the likeliest neighbouring minima. A saddle was sought at each hump, and any that converged was relaxed down both sides, until saddles, or NEBs with no hump, joined the two ends, or a few rounds had run. The lowest hops found are given, with each sort of end in turn. Rates are from harmonic transition-state theory with quantum modes and no thermal expansion, times Skodje and Truhlar's tunnelling factor for a parabolic barrier. A prefactor is one saddle's rate divided by exp(−barrier/kT), so it includes the zero-point energy, which the barrier leaves out. Every method's rate has r²SCAN's prefactor, in which any other mode within 15 cm⁻¹ of zero counts as 15. The modes are the whole cell's, at the lower cutoff. Structures and charges are r²SCAN's. A way that was still unjoined after a few rounds of NEBs was dropped, unless those put it under every joined hop, in which case more were run. In, Ga and Zn count as bonded to O, F or N within 2.65, 2.35 and 2.5 Å, and to Cl within 0.35 more. Two anions are bonded within 2.1 Å, or 2.3 with Cl. A metal's count of O leaves out an added O₂. Its bond to O is broken or made if it passes that length by 0.15 Å on both sides.", "film's_making": "The film is modelled by 8 cubic, periodic and stoichiometric cells of 180 atoms, with no surface and no hydrogen of their own. A learned potential cooled each from a melt, at 10 K/ps from 1,900 to 700 K, at no pressure. r²SCAN relaxed the cells to zero pressure, though a cube keeps a shear stress of about 1 GPa, and aged them: it put a vacancy (neutral, and +2) or a proton at each O, or a hydride beside each metal atom, relaxed, undid that and relaxed again, and kept any form that was over 0.04 eV lower with no O–O or metal–metal bond. A wider search can still find lower ones. A sputtered or ALD film isn't made so, and its structure may differ.", "known_errors": "At 14 sites of seven such defects in two compositions, r²SCAN's search was repeated with about twice the starts and paths. Two, of F and Cl in an O's place, found lower starts and hadn't ended. Of the others' 14 lowest barriers, eight stayed within 0.05 eV, and six fell, by 3 to 23%, so a lower hop is often missed. Converged again in cells four times as large, in r²SCAN at the lower cutoff, 13 barriers moved by 0.06 eV (root mean square; 4% of their mean), and one of them by about 20%. Another, which moves 26 atoms, didn't converge there. At the same structures, 94 r²SCAN barriers, none of them O₂'s, differed in VASP by 0.05 eV (root mean square; 4% of their mean), and the oxide ion's by 9%. Against the RPA at the same structures, 131 barriers of F, Cl, N₂ and the oxide ion differed by 8% in r²SCAN, 4% in HSE06, 5% in DD-PBE0 and 14% in HISS (root mean squares, over their mean of 1.3 eV). These defects' prefactors weren't tested, and nor was the harmonic approximation.", "lab_check": "We know of no measured barrier or rate that is surely this defect's, so these values are unchecked.", "cell": {"atoms": "Ga72 O108", "side_Å": 12.82, "film's_density_g/cm³": 5.26}, "site": "cell 4, site 93, an O that was chosen at random, apart from its cell's others", "charges": [{"charge": "−1", "start": {"it_is": "a fluoride ion", "its_anions": [{"atom": "F", "its_metals_(and_how_many_O_each_has)": "Ga at 1.96 Å (4 O), Ga at 2.24 Å (5 O)", "Bader_charge_e": -0.8}]}, "search": "21 relaxations at neighbouring places, 35 NEBs and 13 saddles, some of which may be the same", "hops": [{"hop": "F moves to another place", "its_move_Å": 1.94, "its_metals": {"kept": "none", "lost": "Ga2", "gained": "Ga2"}, "saddles_on_the_way": 2, "at_the_highest": "a rearrangement on the way", "film's_change": {"furthest_move": "F by 1.94 Å", "move_over_0.5_Å": "1 F, 5 O and 3 Ga", "bonds_broken": "4 Ga–O", "bonds_made": "5 Ga–O"}, "saddle": {"its_unstable_mode_moves_most": "Ga", "its_anions": [{"atom": "F", "its_metals_(and_how_many_O_each_has)": "Ga at 2.01 Å (4 O), Ga at 2.10 Å (4 O)", "Bader_charge_e": -0.81}], "moving_O's_metals": "Ga at 1.87 Å (4 O), Ga at 1.92 Å (4 O), Ga at 2.07 Å (5 O)", "atoms_within_3.5_Å_of_the_moving_O_xyz": "O 0.00 0.00 0.00; Ga 1.15 -1.41 0.43; Ga -0.80 0.63 1.62; Ga -0.89 0.32 -1.84; F -0.98 -1.43 1.96; Ga 2.23 0.78 -1.21; O -2.33 -0.69 -1.09; O 0.85 0.80 -2.45; O -1.45 2.20 0.81; O 2.71 -0.66 -0.18; O 0.15 -2.88 -0.11; O 0.77 0.93 2.67; Ga -1.67 -2.42 -0.75; O -1.82 1.97 -1.83; O 2.02 2.55 -0.61; O 1.72 -1.81 2.20", "imaginary_wavenumber_cm⁻¹": 108}, "end": {"it_is": "a fluoride ion", "its_anions": [{"atom": "F", "its_metals_(and_how_many_O_each_has)": "Ga at 1.99 Å (4 O), Ga at 2.13 Å (4 O)", "Bader_charge_e": -0.8}]}, "end_over_the_start_eV": {"r²SCAN": 0.09, "HSE06": 0.15, "DD-PBE0": 0.2, "HISS": 0.32, "HSE06, relaxed": 0.15}, "barrier_eV": {"r²SCAN": 0.51, "HSE06": 0.58, "DD-PBE0": 0.64, "HISS": 0.75, "HSE06, relaxed": 0.58}, "barrier's_range_across_methods": {"eV": 0.24, "percent_of_their_mean": 40}, "zero-point_change_eV": -0.06, "other_saddles_that_slow_it": [{"over_r²SCAN's_highest_eV": {"r²SCAN": -0.04, "HSE06": -0.08, "DD-PBE0": -0.1, "HISS": -0.16}, "imaginary_wavenumber_cm⁻¹": 67, "zero-point_change_eV": -0.04, "prefactor_THz": {"100 °C": 7.6, "250 °C": 6.2, "400 °C": 5.7}}], "rates": {"100 °C": {"prefactor_THz": 15.0, "log10_of_the_rate_per_second": {"r²SCAN": 6.1, "HSE06": 5.3, "DD-PBE0": 4.5, "HISS": 3.0, "HSE06, relaxed": 5.3}, "range_in_decades": 3.1}, "250 °C": {"prefactor_THz": 10.0, "log10_of_the_rate_per_second": {"r²SCAN": 7.9, "HSE06": 7.3, "DD-PBE0": 6.8, "HISS": 5.7, "HSE06, relaxed": 7.3}, "range_in_decades": 2.1}, "400 °C": {"prefactor_THz": 9.0, "log10_of_the_rate_per_second": {"r²SCAN": 8.9, "HSE06": 8.5, "DD-PBE0": 8.1, "HISS": 7.3, "HSE06, relaxed": 8.5}, "range_in_decades": 1.6}}, "notes": ["Its rates count the other saddle given too, while the barrier and the prefactor beside them are those of r²SCAN's highest alone. A height over it is from single points at both saddles, as the search left them, with spin tested only at a narrow gap. Relaxed HSE06 takes HSE06's."]}, {"hop": "F moves to another place", "its_move_Å": 4.19, "its_metals": {"kept": "none", "lost": "Ga2", "gained": "Ga3"}, "saddles_on_the_way": 2, "film's_change": {"furthest_move": "F by 4.19 Å", "move_over_0.5_Å": "1 F, 1 O and 1 Ga", "bonds_made": "1 Ga–O"}, "saddle": {"its_unstable_mode_moves_most": "F", "its_anions": [{"atom": "F", "its_metals_(and_how_many_O_each_has)": "Ga at 1.96 Å (4 O), Ga at 2.35 Å (5 O)", "Bader_charge_e": -0.82}], "atoms_within_3.5_Å_of_the_moving_F_xyz": "F 0.00 0.00 0.00; Ga 1.57 0.99 0.64; Ga 1.13 -1.55 -1.36; O 2.32 -0.15 -0.66; O 0.51 1.04 2.18; O 0.21 -0.29 -2.49; O -2.33 0.37 1.01; Ga -1.25 1.60 1.79; O 0.01 -2.74 -0.49; O 1.15 2.58 -0.20; Ga -2.19 -1.47 1.23; Ga -1.67 -0.43 -2.38; O -0.62 -1.80 2.25; O -1.85 1.63 -1.67; Ga -0.46 2.82 -1.21; Ga 0.42 -3.01 1.30; O -3.09 -0.79 -1.20", "imaginary_wavenumber_cm⁻¹": 94}, "end": {"it_is": "a fluoride ion", "its_anions": [{"atom": "F", "its_metals_(and_how_many_O_each_has)": "Ga at 2.06 Å (4 O), Ga at 2.07 Å (5 O), Ga at 2.16 Å (4 O)", "Bader_charge_e": -0.8}]}, "end_over_the_start_eV": {"r²SCAN": 1.24, "HSE06": 1.24, "DD-PBE0": 1.23, "HISS": 1.26, "HSE06, relaxed": 1.24}, "barrier_eV": {"r²SCAN": 1.57, "HSE06": 1.62, "DD-PBE0": 1.67, "HISS": 1.77, "HSE06, relaxed": 1.62}, "barrier's_range_across_methods": {"eV": 0.2, "percent_of_their_mean": 12}, "zero-point_change_eV": -0.03, "rates": {"100 °C": {"prefactor_THz": 7.3, "log10_of_the_rate_per_second": {"r²SCAN": -8.4, "HSE06": -9.0, "DD-PBE0": -9.6, "HISS": -11.0, "HSE06, relaxed": -9.0}, "range_in_decades": 2.7}, "250 °C": {"prefactor_THz": 6.6, "log10_of_the_rate_per_second": {"r²SCAN": -2.3, "HSE06": -2.8, "DD-PBE0": -3.2, "HISS": -4.2, "HSE06, relaxed": -2.8}, "range_in_decades": 1.9}, "400 °C": {"prefactor_THz": 6.3, "log10_of_the_rate_per_second": {"r²SCAN": 1.0, "HSE06": 0.7, "DD-PBE0": 0.3, "HISS": -0.4, "HSE06, relaxed": 0.7}, "range_in_decades": 1.5}}}], "barriers_of_the_other_hops_that_were_found,_in_r²SCAN_at_the_lower_cutoff_eV": [2.54]}], "note_on_the_runs": "A run of rough relaxations has up to four, with the time of all and the steps of the longest.", "run_times": ["rough r²SCAN relaxations of a search, in our DFT code, 6 runs (181 atoms): 101 to 735 s each on 4 vCPUs (AMD EPYC, AMD EPYC 9755).", "rough r²SCAN bands, with their saddles and descents, in our DFT code, 35 runs (181 atoms): 268 to 3,780 s each on 4 vCPUs (AMD EPYC, AMD EPYC 9755, Intel Xeon).", "r²SCAN saddle search and single point, in our DFT code, 2 runs (181 atoms): 302 to 330 s each on 8 vCPUs (AMD EPYC 9755).", "single points in HSE06, DD-PBE0, HISS, with the search for lower states, in our DFT code, 4 runs (181 atoms): 37 to 38 s each on one H100.", "HSE06 saddle search and single point, in our DFT code, 2 runs (181 atoms): 25 s each on one H100.", "r²SCAN relaxation and single point, in our DFT code, 2 runs (181 atoms): 265 to 283 s each on 8 vCPUs (AMD EPYC 9755).", "HSE06 relaxation and single point, in our DFT code, 2 runs (181 atoms): 20 to 21 s each on one H100.", "the whole cell's rough r²SCAN force constants, by finite differences, in our DFT code, 4 runs (181 atoms): 216 to 268 s each on one H100.", "single points in r²SCAN, HSE06, DD-PBE0, HISS, with the search for lower states, in our DFT code, 2 runs (181 atoms): 57 to 59 s each on one H100."]}